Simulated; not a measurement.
{"formula": "Sr4HfP4", "space_group": "P-43n", "property": "Bader charges", "method": {"name": "r²SCAN+rVV10, with Bader's analysis of the density", "program": "our DFT code", "known_error": "In our tests on over 100 crystals, our DFT code's and VASP's mean charges of an element differed by 0.01 e in the median, and by about 0.3 e at most, in perchlorates, where our DFT code's match a calculation with all the electrons."}, "notes": ["A Bader charge is not an oxidation state: in a salt it's usually smaller, and in an alloy it also counts how the atoms share the space.", "Our own script averages the atoms' charges, and gives any maximum of the density on a bond between two like atoms of a non-metal or metalloid to those atoms.", "The values leave out spin–orbit coupling.", "The remaining notes are on the crystal's structure and ground state.", "The gap in r²SCAN+rVV10 is typically 20 to 30% too narrow, by our tests."], "structure": {"cell": {"a": 12.745}, "sites": [["Sr", "8e", 0.1504, 0.1504, 0.1504], ["Sr", "24i", 0.0918, 0.3501, 0.8607], ["Hf", "2a", 0, 0, 0], ["Hf", "6c", 0.25, 0.5, 0], ["P", "8e", 0.3882, 0.3882, 0.3882], ["P", "24i", 0.1103, 0.357, 0.6181]], "relaxed_in": "r²SCAN+rVV10", "starting_structure": "a guess, made by putting other elements into another crystal's structure, and relaxing or resizing it with learned potentials"}, "values": {"mean_charges_e": {"Sr": 1.44, "Hf": 1.64, "P": -1.85}, "mean_basin_volumes_Å3": {"Sr": 20.7, "Hf": 14.9, "P": 40.3}}, "ground_state": {"method": "r²SCAN+rVV10", "program": "our DFT code", "energy_above_hull_meV_per_atom": 0, "magnetic_order": "none"}, "run_times": {"this_property": ["Our DFT code, r²SCAN+rVV10 single point with Bader charges (72 atoms, 3×3×3 k-mesh): 87 s on 16 vCPUs (Intel Xeon)."]}}